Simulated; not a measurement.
{"property": "migration barrier, by several methods", "host": "Y2O3", "host_structure": "bixbyite", "defect": "vacancy of O", "charge": 2, "unpaired_electrons": 0, "definition": "One hop of an atom of O into the fully charged vacancy, over the second shortest distance between two sites of that element (in r²SCAN's perfect crystal, 2.93 Å), counted from the lower of its two ends. It had one elastic band, and no other path or form was sought, so it needn't be the barrier to long-range diffusion. That charge needn't be the stable one.", "in_every_method": "The structures are r²SCAN's, in fixed supercells on the host's r²SCAN lattice, and the other methods' values are at those. A method shares the doubts of those that it builds on. There is no zero-point, thermal or spin–orbit term, and the two functionals have no added dispersion term. The supercells have no spin polarisation. A charged cell has a uniform background, and no correction, which would nearly cancel in a barrier.", "check_against_measurements": "The measured barriers were in cubic halides, LiH, MgO and SrTiO₃, and all but one were under 1 eV, so they say little of other oxides, nitrides or higher charges, whose errors may be several times as large.", "methods": [{"method": "r²SCAN", "program": "dft", "how": "Plane-wave PAW DFT at 520 eV, in 320 sites. The structures were relaxed with Γ alone, and the value is from single points with one mean-value k-point.", "known_error": "It missed 18 measured barriers of vacancies in simple salts and oxides by 0.10 eV on average (at worst 0.34 too low).", "barrier_eV": 1.15, "energies_of_the_band's_images_as_relaxed_eV": [0.0, 0.25, 0.85, 1.15, 0.85, 0.26, 0.0]}, {"method": "HSE06", "program": "dft", "how": "r²SCAN's value, plus the change from r²SCAN to HSE06 in self-consistent single points, in 80 sites at 520 eV with 2×2×2 k-points.", "known_error": "It missed 18 measured barriers of vacancies in simple salts and oxides by 0.12 eV on average (at worst 0.38 too low).", "barrier_eV": 1.12}, {"method": "RPA+ on r²SCAN's orbitals", "program": "dft", "how": "r²SCAN's value, plus the change from r²SCAN to exact exchange with random-phase correlation and a local short-range correction, evaluated once on r²SCAN's orbitals. That is for the whole cell of 80 sites at 500 eV, without the cores' correlation, at the one k-point (½, ½, 0).", "known_error": "It missed 18 measured barriers of vacancies in simple salts and oxides by 0.09 eV on average (at worst 0.33 too low). Another k-point moved its change by up to 0.24 eV in a test with a small gap, and by 0.03 or less in four others.", "barrier_eV": 1.23, "each_run_with_its_scf": ["15.2 minutes on 32 vCPUs, with 18 GiB", "16.7 minutes on 32 vCPUs, with 18 GiB"]}, {"method": "RPA+ on HSE06's orbitals", "program": "dft", "how": "HSE06's value, plus the change from HSE06 to exact exchange with random-phase correlation and a local short-range correction, evaluated once on HSE06's orbitals. That is for the whole cell of 80 sites at 500 eV, without the cores' correlation, at the one k-point (½, ½, 0).", "known_error": "It missed 18 measured barriers of vacancies in simple salts and oxides by 0.09 eV on average (at worst 0.34 too low). Other k-points moved its change by up to 0.05 eV in five hops in Si and Ge.", "barrier_eV": 1.23, "each_run_with_its_scf": ["19.3 minutes on 32 vCPUs, with 21 GiB", "17.9 minutes on 32 vCPUs, with 21 GiB"]}, {"method": "CCSD(T) embedded in RPA+", "program": "dft", "how": "The value in RPA+ on HSE06's orbitals, plus the change when coupled cluster with singles, doubles and perturbative triples replaces it for 64 electrons on and around 4 O and 4 Y, in the same cell and at the same k-point. It keeps about 8 to 11 virtual natural orbitals for each occupied one, with an MP2 correction for more. The rest of the crystal stays in RPA+.", "known_error": "It missed 18 measured barriers of vacancies in simple salts and oxides by 0.09 eV on average (at worst 0.34 too low). A larger region or more virtual orbitals moved it by up to 0.03 eV in five simple closed-shell hops.", "barrier_eV": 1.24, "each_run_with_its_scf_and_rpa": ["51.5 minutes on 32 vCPUs, with 38 GiB", "54.3 minutes on 32 vCPUs, with 42 GiB"]}], "warnings_in_those_runs": {"correlation_precision": "With these settings, the correlated method runs partly below double precision."}, "structures": {"about": "r²SCAN's places in the smaller cell, in Å, of the atoms near the change, at the minimum and then at the saddle, where like atoms are paired by nearness. A star marks CCSD(T)'s region.", "unit_cell_ang": [[-5.305, 5.305, 5.305], [5.305, -5.305, 5.305], [5.305, 5.305, -5.305]], "supercell_ang": [[0.0, 10.609, 0.0], [10.609, 0.0, 0.0], [0.0, 0.0, -10.609]], "atoms": ["O* 0.00 0.00 0.00 → 0.34 -1.35 0.43", "Y* -1.45 -1.13 1.34 → -1.48 -1.23 1.44", "Y* 1.49 -1.16 -1.24 → 1.58 -1.32 -1.27", "Y* 1.40 0.99 1.58 → 1.44 0.89 1.62", "Y* -1.59 1.35 -1.08 → -1.74 1.44 -1.17", "O* -0.11 -0.25 2.87 → -0.14 -0.18 2.91", "O* 2.89 -0.26 0.26 → 2.94 -0.21 0.24", "O* -2.91 0.13 0.43 → -2.79 0.16 0.39", "O -0.08 -2.36 -2.35 → -0.05 -2.37 -2.45", "O -2.36 -2.74 0.04 → -2.49 -2.78 0.05", "O 0.04 2.49 -2.08 → 0.03 2.41 -2.01"]}, "run_times": ["r²SCAN relaxation of the crystal, in the DFT code (40 atoms): 29 s on 16 vCPUs (AMD EPYC).", "r²SCAN relaxation, in the DFT code, 4 runs (79 to 319 atoms): 16 to 90 s each on 16 vCPUs (AMD EPYC).", "r²SCAN elastic band, in the DFT code, 2 runs (79 to 319 atoms): 44 to 246 s each on 32 vCPUs (AMD EPYC).", "r²SCAN single point, in the DFT code, 4 runs (79 to 319 atoms): 18 to 109 s each on 16 vCPUs (AMD EPYC).", "HSE06 single point, in the DFT code, 2 runs (79 atoms): 96 to 98 s each on 16 vCPUs (AMD EPYC).", "RPA+ single point on r²SCAN's orbitals, in the DFT code, 2 runs (79 atoms): 913 to 1,002 s each on 32 vCPUs (AMD EPYC).", "RPA+ single point on HSE06's orbitals, in the DFT code, 2 runs (79 atoms): 1,077 to 1,158 s each on 32 vCPUs (AMD EPYC).", "CCSD(T) within RPA+ single point on HSE06's orbitals, in the DFT code, 2 runs (79 atoms): 3,095 to 3,261 s each on 32 vCPUs (AMD EPYC)."]}